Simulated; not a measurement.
{"material": "Fm-3m HfN(100) on P6₃/mmc MoTe₂(0001)", "family": "metals on semiconductors and insulators", "design": {"substrate": "MoTe2", "film": "HfN", "fit": 1}, "method": "One abrupt interface between two stoichiometric slabs in vacuum, at 0 K, with the film strained to the substrate. Indices are on the axes of each space group's standard setting. Each crystal was relaxed beforehand in r²SCAN+rVV10 in VASP. The learned potential PET-MAD ranked its faces and endings, and with D3 chose the arrangement, and but for magnetic metals and some other magnets set the film's thinning and inner displacements and each slab's far face, which DFT holds as they are. r²SCAN+rVV10 in our DFT code (PAW, 480 eV, dipole correction) relaxed up to 6 Å on each side of the interface, and the same atoms of each slab alone, for up to three pairs of endings. The values are those of the pair with the highest work of separation less the cost of its two cuts, which is the potential's less what the bare slabs gain in DFT. Band edges are those of the unstrained bulk crystals in HSE06, plus any spin–orbit shift from r²SCAN in VASP, lined up by the atoms' potentials in each slab's middle, and followed to the interface along any field there.", "check_against_measurements": {"summary": "The barriers were compared with published measurements on 249 pairs, whatever face was measured and with a pair's two barriers related by its measured gap, and were 0.45 eV off for electrons and 0.53 for holes (root mean square), with the largest misses on wide gaps. Their differences between two substrates under one metal beat predicting none, though for electrons only narrowly without the gaps of over 5 eV, but those between two metals on one substrate didn't: they were 0.44 eV off against 0.38, though 70% of those measured at 0.2 eV or more had the right sign. The works were compared with those of 62 pairs, mostly from liquid drops on ceramics or glass and then raised by 28% (the median by which the solid metals' calculated surface energies exceed their liquids' measured surface tensions), and were 0.76 J/m² too high on average, most of all on nitrides, SiC and diamond, and their differences were worse than predicting none (1.04 against 0.54 J/m²). The dipole is unchecked. Where two metals' barriers were calculated to differ by 0.65 eV or more, the measured difference was typically a third of that, so a ranking of metals is the calculation's, and may not hold in real contacts. The 25 electron barriers that were calculated at 0.6 eV or less, with 1.5 eV or more for holes, were 0.5 eV too low on average. About a fifth of the library was added after this comparison: most of its magnets, ordered alloys and semimetals, every crystal of over 24 atoms, and those with Pr, Nd or a noble gas. Eleven electron barriers with those metals, seven of them Cr's, were then 0.77 eV off, or 0.43 without Cr on BN, which was 2.2 eV too low. Three more were stopped unfinished.", "properties": {"electron barrier": {"bar": "missed, with an error in a change of substrate of 0.63 eV, against a bar of 0.40 and 1.31 for predicting no change", "least_change_taken_as_resolved": "0.65 eV"}, "hole barrier": {"bar": "missed, with an error in a change of substrate of 0.80 eV, against a bar of 0.40 and 1.71 for predicting no change", "least_change_taken_as_resolved": "0.8 eV"}}, "failed": {"a barrier's change between two metals on one substrate": "an error of 0.44 eV, against a bar of 0.40 and 0.38 for predicting no change", "work of separation": "an error in a change of 1.04 J/m², against a bar of 0.45 and 0.54 for predicting no change"}}, "known_limit": "Against measurements of liquid metals on crystals with a gap, this method's works of separation did worse than predicting no change. They are those of ideal, clean faces, and can be many times the measured ones, above all on diamond, SiC and nitrides.", "warnings": ["Nothing tests how far the two crystals would react in time, or whether this interface could be grown. Other faces, endings or oxygen contents can give very different values."], "substrate": {"formula": "MoTe2", "space_group": "P6_3/mmc", "lattice_lengths_A": [3.546, 3.546, 14.239], "face": "(0001)", "cells_in_the_ending": 1, "outer_planes_before_relaxing": "Te, Mo at 1.8 Å", "on_the_relaxed_bare_face": "each element's outermost atom lies at a depth of 0.0 Å for Te and 1.8 Å for Mo", "hse06_gap_eV": 1.21, "r2scan_rvv10_gap_without_spin_orbit_coupling_eV": 0.9, "spin_orbit_coupling_included": true, "bare_ionisation_energy_eV": 5.14, "bare_electron_affinity_eV": 3.93}, "film": {"formula": "HfN", "space_group": "Fm-3m", "lattice_lengths_A": [4.514, 4.514, 4.514], "face": "(100)", "cells_in_the_ending": 1, "outer_planes_before_relaxing": "HfN, HfN at 2.3 Å", "on_the_relaxed_bare_face": "each element's outermost atom lies at a depth of 0.0 Å for N and 0.2 Å for Hf", "note": "The lattice lengths are the unstrained crystal's, and the bare levels the strained film's.", "bare_work_function_eV": 2.33}, "fit": "8 cells of HfN(100) on 7 of MoTe₂(0001), with [01-1] along [1-100], in 76.2 Å² and 180 atoms; the film is strained by −2.8% and −3.8% in the plane and +1.2% along its normal", "values": {"electron_barrier_eV": 0.4, "hole_barrier_eV": 0.81, "work_of_separation_J_per_m2": 1.26, "shortest_distance_across_A": 3.08, "interface_dipole_eV": -2.0}, "standard_errors": {}, "definitions": {"electron_barrier_eV": "The substrate's conduction edge less the Fermi level.", "hole_barrier_eV": "The Fermi level less the substrate's valence edge.", "work_of_separation_J_per_m2": "The energy to part the interface into two relaxed slabs, with the film still strained.", "shortest_distance_across_A": "The shortest distance between an atom of the substrate and one of the film.", "interface_dipole_eV": "How far joining raises the film's levels against the substrate's, from where a common vacuum level puts them."}, "search": ["the learned potential PET-MAD, with D3's dispersion, relaxed 32 placings, and has a work of separation of 1.19 J/m² for this one", "MoTe₂ ends, before relaxing and in one cell of its face, in Te, Mo at 1.8 Å", "HfN ends, before relaxing and in one cell of its face, in HfN, HfN at 2.3 Å"], "other_endings": [], "bonding": "shortest distance across 3.08 Å (Hf–Te, the film's atom first); contacts within 1.17 times their covalent radii and 0.7 Å of both atoms' shortest: Hf–Te 11.8 per nm² at 3.08–3.48 Å", "structure": {"cell_A": [[0.0, 6.142, 0.0], [-12.41, -3.071, 0.0], [0.0, 0.0, 53.76]], "symbols": "Te Mo Te Te Mo Te Te Mo Te Te Mo Te Te Mo Te Te Mo Te Te Mo Te Te Mo Te Te Mo Te Te Mo Te Te Mo Te Te Mo Te Te Mo Te Te Mo Te Te Mo Te Te Mo Te Te Mo Te Te Mo Te Te Mo Te Te Mo Te Te Mo Te Te Mo Te Te Mo Te Te Mo Te Te Mo Te Te Mo Te Te Mo Te Te Mo Te Hf N Hf N Hf N Hf N Hf N Hf N Hf N Hf N Hf N Hf N Hf N Hf N Hf N Hf N Hf N Hf N Hf N Hf N Hf N Hf N Hf N Hf N Hf N Hf N Hf N Hf N Hf N Hf N Hf N Hf N Hf N Hf N Hf N Hf N Hf N Hf N Hf N Hf N Hf N Hf N Hf N Hf N Hf N Hf N Hf N Hf N Hf N Hf N", "substrate_atoms": 84, "positions_from_the_learned_potential_A": [[-8.87, 1.02, 7.16], [-10.64, 2.05, 8.95], [-8.87, 1.02, 10.75], [-10.64, 2.05, 14.23], [-8.86, 1.02, 16.02], [-10.64, 2.05, 17.82], [-8.86, 1.02, 21.35], [-10.64, 2.05, 23.14], [-8.86, 1.02, 24.94], [-10.66, 2.08, 28.43], [-8.89, 1.05, 30.23], [-10.68, 2.08, 32.02], [-5.32, 1.02, 7.16], [-7.1, 2.05, 8.95], [-5.32, 1.02, 10.75], [-7.09, 2.05, 14.23], [-5.32, 1.02, 16.02], [-7.09, 2.05, 17.82], [-5.32, 1.02, 21.35], [-7.09, 2.05, 23.14], [-5.32, 1.02, 24.94], [-7.11, 2.07, 28.44], [-5.34, 1.06, 30.24], [-7.14, 2.09, 32.02], [-7.1, 4.09, 7.16], [-8.87, -1.02, 8.95], [-7.1, 4.09, 10.75], [-8.86, -1.02, 14.23], [-7.09, 4.09, 16.02], [-8.86, -1.02, 17.82], [-7.09, 4.09, 21.35], [-8.86, -1.02, 23.14], [-7.09, 4.09, 24.94], [-8.86, -1.0, 28.44], [-7.08, 4.12, 30.23], [-8.83, -0.99, 32.02], [-1.78, 1.02, 7.16], [-3.55, 2.05, 8.95], [-1.78, 1.02, 10.75], [-3.55, 2.05, 14.23], [-1.77, 1.02, 16.02], [-3.55, 2.05, 17.82], [-1.77, 1.02, 21.35], [-3.55, 2.05, 23.14], [-1.77, 1.02, 24.94], [-3.56, 2.07, 28.44], [-1.78, 1.06, 30.24], [-3.57, 2.1, 32.03], [-3.55, 4.09, 7.16], [-5.33, -1.02, 8.95], [-3.55, 4.09, 10.75], [-5.32, -1.02, 14.23], [-3.55, 4.09, 16.02], [-5.32, -1.02, 17.82], [-3.55, 4.09, 21.35], [-5.32, -1.02, 23.14], [-3.55, 4.09, 24.94], [-5.31, -0.99, 28.44], [-3.55, 4.11, 30.24], [-5.3, -0.99, 32.02], [-10.64, -2.05, 7.16], [-0.01, 2.05, 8.95], [-10.64, -2.05, 10.75], [0.0, 2.05, 14.23], [-10.64, -2.05, 16.02], [0.0, 2.05, 17.82], [-10.64, -2.05, 21.35], [0.0, 2.05, 23.14], [-10.64, -2.05, 24.94], [-0.0, 2.07, 28.44], [-10.63, -2.02, 30.24], [-12.39, -0.98, 32.02], [-0.0, 4.09, 7.16], [-1.78, 5.12, 8.95], [-0.01, 4.09, 10.75], [-1.77, 5.12, 14.23], [0.0, 4.09, 16.02], [-1.77, 5.12, 17.82], [0.0, 4.09, 21.35], [-1.77, 5.12, 23.14], [0.0, 4.09, 24.94], [-1.78, 5.15, 28.44], [-0.01, 4.12, 30.23], [-1.78, 5.14, 32.02], [-9.59, 3.64, 46.36], [-8.04, 2.11, 46.6], [-8.04, 2.1, 44.18], [-9.59, 3.64, 44.18], [-9.6, 3.64, 41.9], [-8.05, 2.1, 41.9], [-8.05, 2.1, 39.57], [-9.6, 3.64, 39.67], [-9.6, 3.64, 37.37], [-8.04, 2.1, 37.26], [-8.02, 2.1, 35.07], [-9.59, 3.64, 35.06], [-9.59, 0.57, 46.36], [-8.04, -0.97, 46.6], [-8.04, -0.97, 44.18], [-9.59, 0.57, 44.18], [-9.6, 0.57, 41.9], [-8.05, -0.97, 41.9], [-8.05, -0.97, 39.57], [-9.59, 0.57, 39.67], [-9.6, 0.57, 37.37], [-8.05, -0.97, 37.26], [-8.06, -0.97, 35.07], [-9.59, 0.57, 35.06], [-0.28, 0.57, 46.36], [-11.14, 2.11, 46.6], [-11.15, 2.1, 44.18], [-0.29, 0.57, 44.18], [-0.29, 0.57, 41.9], [-11.15, 2.1, 41.9], [-11.15, 2.1, 39.58], [-0.29, 0.57, 39.67], [-0.29, 0.56, 37.37], [-11.14, 2.1, 37.26], [-11.13, 2.1, 35.06], [-0.29, 0.56, 35.07], [-0.28, 3.64, 46.36], [-11.14, -0.97, 46.6], [-11.15, -0.97, 44.18], [-0.29, 3.64, 44.18], [-0.29, 3.64, 41.9], [-11.15, -0.97, 41.9], [-11.15, -0.97, 39.57], [-0.29, 3.64, 39.67], [-0.29, 3.64, 37.37], [-11.15, -0.97, 37.26], [-11.16, -0.97, 35.09], [-0.28, 3.64, 35.07], [-3.39, 0.57, 46.36], [-1.83, 5.18, 46.6], [-1.84, 5.17, 44.18], [-3.39, 0.57, 44.18], [-3.39, 0.57, 41.9], [-1.84, 5.18, 41.9], [-1.84, 5.17, 39.58], [-3.39, 0.57, 39.67], [-3.39, 0.56, 37.37], [-1.84, 5.17, 37.26], [-1.84, 5.17, 35.05], [-3.39, 0.56, 35.07], [-3.39, 3.64, 46.36], [-1.83, 2.11, 46.6], [-1.84, 2.1, 44.18], [-3.39, 3.64, 44.18], [-3.39, 3.64, 41.9], [-1.84, 2.1, 41.9], [-1.84, 2.1, 39.57], [-3.39, 3.64, 39.67], [-3.39, 3.64, 37.37], [-1.84, 2.1, 37.26], [-1.84, 2.1, 35.11], [-3.39, 3.64, 35.07], [-6.49, 0.57, 46.36], [-4.94, -0.97, 46.6], [-4.94, -0.97, 44.18], [-6.49, 0.57, 44.18], [-6.49, 0.57, 41.9], [-4.94, -0.97, 41.9], [-4.94, -0.97, 39.58], [-6.49, 0.57, 39.67], [-6.49, 0.56, 37.37], [-4.94, -0.97, 37.26], [-4.95, -0.97, 35.06], [-6.49, 0.56, 35.06], [-6.49, 3.64, 46.36], [-4.94, 2.11, 46.6], [-4.94, 2.1, 44.18], [-6.49, 3.64, 44.18], [-6.49, 3.64, 41.9], [-4.94, 2.1, 41.9], [-4.94, 2.1, 39.57], [-6.49, 3.64, 39.67], [-6.5, 3.64, 37.37], [-4.94, 2.1, 37.26], [-4.93, 2.1, 35.09], [-6.49, 3.64, 35.06]], "relaxed_positions_A": [[-8.87, 1.02, 7.16], [-10.64, 2.05, 8.95], [-8.87, 1.02, 10.75], [-10.64, 2.05, 14.23], [-8.86, 1.02, 16.02], [-10.64, 2.05, 17.82], [-8.86, 1.02, 21.35], [-10.64, 2.05, 23.14], [-8.86, 1.02, 24.94], [-10.67, 2.05, 28.47], [-8.83, 1.04, 30.23], [-10.68, 2.06, 31.97], [-5.32, 1.02, 7.16], [-7.1, 2.05, 8.95], [-5.32, 1.02, 10.75], [-7.09, 2.05, 14.23], [-5.32, 1.02, 16.02], [-7.09, 2.05, 17.82], [-5.32, 1.02, 21.35], [-7.09, 2.05, 23.14], [-5.32, 1.02, 24.94], [-7.1, 2.05, 28.38], [-5.33, 1.17, 30.24], [-7.15, 2.07, 32.06], [-7.1, 4.09, 7.16], [-8.87, -1.02, 8.95], [-7.1, 4.09, 10.75], [-8.86, -1.02, 14.23], [-7.09, 4.09, 16.02], [-8.86, -1.02, 17.82], [-7.09, 4.09, 21.35], [-8.86, -1.02, 23.14], [-7.09, 4.09, 24.94], [-8.85, -1.02, 28.44], [-7.11, 4.03, 30.23], [-8.81, -1.0, 32.0], [-1.78, 1.02, 7.16], [-3.55, 2.05, 8.95], [-1.78, 1.02, 10.75], [-3.55, 2.05, 14.23], [-1.77, 1.02, 16.02], [-3.55, 2.05, 17.82], [-1.77, 1.02, 21.35], [-3.55, 2.05, 23.14], [-1.77, 1.02, 24.94], [-3.55, 2.0, 28.35], [-1.76, 1.24, 30.25], [-3.58, 2.04, 32.17], [-3.55, 4.09, 7.16], [-5.33, -1.02, 8.95], [-3.55, 4.09, 10.75], [-5.32, -1.02, 14.23], [-3.55, 4.09, 16.02], [-5.32, -1.02, 17.82], [-3.55, 4.09, 21.35], [-5.32, -1.02, 23.14], [-3.55, 4.09, 24.94], [-5.27, -1.01, 28.52], [-3.54, 3.88, 30.25], [-5.27, -1.0, 31.94], [-10.64, -2.05, 7.16], [-0.01, 2.05, 8.95], [-10.64, -2.05, 10.75], [0.0, 2.05, 14.23], [-10.64, -2.05, 16.02], [0.0, 2.05, 17.82], [-10.64, -2.05, 21.35], [0.0, 2.05, 23.14], [-10.64, -2.05, 24.94], [0.01, 2.03, 28.36], [-10.66, -1.98, 30.24], [-12.34, -1.0, 32.13], [-0.0, 4.09, 7.16], [-1.78, 5.12, 8.95], [-0.01, 4.09, 10.75], [-1.77, 5.12, 14.23], [0.0, 4.09, 16.02], [-1.77, 5.12, 17.82], [0.0, 4.09, 21.35], [-1.77, 5.12, 23.14], [0.0, 4.09, 24.94], [-1.79, 5.16, 28.55], [0.02, 3.95, 30.24], [-1.79, 5.16, 31.92], [-9.59, 3.65, 46.35], [-8.04, 2.12, 46.59], [-8.04, 2.12, 44.17], [-9.59, 3.65, 44.17], [-9.59, 3.65, 41.89], [-8.04, 2.12, 41.89], [-8.04, 2.12, 39.54], [-9.6, 3.65, 39.66], [-9.6, 3.65, 37.35], [-8.04, 2.12, 37.21], [-8.02, 2.12, 35.02], [-9.6, 3.65, 35.06], [-9.59, 0.58, 46.35], [-8.04, -0.95, 46.59], [-8.04, -0.96, 44.17], [-9.59, 0.58, 44.17], [-9.59, 0.58, 41.89], [-8.04, -0.95, 41.89], [-8.04, -0.95, 39.54], [-9.6, 0.58, 39.66], [-9.59, 0.58, 37.35], [-8.04, -0.95, 37.21], [-8.06, -0.95, 35.01], [-9.59, 0.59, 35.06], [-0.28, 0.58, 46.35], [-11.14, 2.12, 46.59], [-11.14, 2.12, 44.17], [-0.28, 0.58, 44.17], [-0.29, 0.58, 41.89], [-11.15, 2.12, 41.89], [-11.15, 2.12, 39.54], [-0.29, 0.58, 39.67], [-0.29, 0.58, 37.36], [-11.15, 2.12, 37.22], [-11.13, 2.11, 35.01], [-0.29, 0.57, 35.08], [-0.28, 3.65, 46.35], [-11.14, -0.95, 46.59], [-11.14, -0.96, 44.17], [-0.28, 3.65, 44.17], [-0.29, 3.65, 41.89], [-11.15, -0.95, 41.89], [-11.15, -0.95, 39.54], [-0.29, 3.65, 39.67], [-0.29, 3.65, 37.36], [-11.15, -0.96, 37.21], [-11.17, -0.95, 35.02], [-0.29, 3.66, 35.08], [-3.38, 0.58, 46.35], [-1.83, 5.19, 46.59], [-1.84, 5.19, 44.17], [-3.39, 0.58, 44.17], [-3.39, 0.58, 41.89], [-1.84, 5.19, 41.89], [-1.84, 5.19, 39.55], [-3.39, 0.58, 39.67], [-3.39, 0.58, 37.37], [-1.84, 5.19, 37.22], [-1.84, 5.18, 35.0], [-3.39, 0.56, 35.09], [-3.38, 3.65, 46.35], [-1.83, 2.12, 46.59], [-1.84, 2.12, 44.17], [-3.39, 3.65, 44.17], [-3.39, 3.65, 41.89], [-1.84, 2.12, 41.89], [-1.84, 2.12, 39.54], [-3.39, 3.65, 39.67], [-3.39, 3.65, 37.36], [-1.84, 2.11, 37.2], [-1.84, 2.12, 35.03], [-3.39, 3.67, 35.09], [-6.49, 0.58, 46.35], [-4.94, -0.95, 46.59], [-4.94, -0.96, 44.17], [-6.49, 0.58, 44.17], [-6.49, 0.58, 41.89], [-4.94, -0.95, 41.89], [-4.94, -0.95, 39.55], [-6.49, 0.58, 39.66], [-6.49, 0.58, 37.36], [-4.94, -0.95, 37.22], [-4.95, -0.96, 35.0], [-6.49, 0.58, 35.06], [-6.49, 3.65, 46.35], [-4.94, 2.12, 46.59], [-4.94, 2.12, 44.17], [-6.49, 3.65, 44.17], [-6.49, 3.65, 41.89], [-4.94, 2.12, 41.89], [-4.94, 2.12, 39.54], [-6.49, 3.65, 39.66], [-6.49, 3.65, 37.36], [-4.94, 2.12, 37.21], [-4.93, 2.12, 35.02], [-6.49, 3.66, 35.06]], "largest_force_eV_per_A": 0.058}, "run_times": ["structure search with the learned potential PET-MAD and D3 (180 atoms): 195 s on 16 vCPUs (AMD EPYC).", "r²SCAN+rVV10 potentials and edges of a bulk crystal in our DFT code (6 atoms): 4 s on 16 vCPUs (AMD EPYC).", "HSE06 band edges of a bulk crystal in our DFT code (6 atoms): 31 s on 16 vCPUs (Intel Xeon).", "r²SCAN+rVV10 relaxation of a slab in our DFT code, 3 runs (84 to 180 atoms): 106 to 3,655 s each on 16 vCPUs (Intel Xeon).", "r²SCAN+rVV10 single point of a slab in our DFT code (180 atoms): 1,137 s on 60 vCPUs (Intel Xeon).", "r²SCAN+rVV10 single point of a slab in our DFT code (84 atoms): 246 s on 16 vCPUs (Intel Xeon).", "r²SCAN+rVV10 relaxation of a slab in our DFT code (96 atoms): 954 s on 16 vCPUs (Intel Xeon).", "r²SCAN+rVV10 single point of a slab in our DFT code (96 atoms): 1,184 s on 16 vCPUs (Intel Xeon)."]}